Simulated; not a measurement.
{"formula": "Zr2Mn3Sn", "space_group": "P6_3/mmc", "property": "altermagnetism and spin splitting", "method": {"name": "r²SCAN", "program": "dft", "known_error": "Its classing of a given order agreed with a second analysis for all 137 antiferromagnets in our tests, so it is as sure as the calculated order and structure."}, "notes": ["These values belong to the calculated collinear order, which may well not be the real one, and another order would have others.", "In the calculated order, spins are parallel out to 2.58 Å, and opposed in 2/3 of the Mn–Mn pairs at 2.87 Å. The real crystal's pattern can be another.", "The values leave out spin–orbit coupling.", "The remaining notes are on the crystal's structure and ground state.", "r²SCAN can give a metal moments that are too large, or that the real one lacks, and can choose the wrong order.", "r²SCAN's large moments on Mn made several metals' volumes over 5% too large in our tests."], "caution": "The crystal's structure or ground state is in some doubt; see the notes after the results.", "values": {"is_altermagnet": false, "largest_spin_moment_within_a_sphere_μB": 3.56, "best_other_order_less_best_altermagnet_meV_per_magnetic_atom": -120}, "structure": {"cell": {"a": 5.441, "c": 8.61}, "sites": [["Zr", "4f", "1/3", "2/3", 0.0549], ["Mn", "6h", 0.8244, 0.6488, 0.25], ["Sn", "2a", 0, 0, 0]], "relaxed_in": "r²SCAN", "starting_structure": "a guess, made by putting other elements into a known structure and scaling its cell"}, "ground_state": {"method": "r²SCAN", "program": "dft", "energy_above_hull_meV_per_atom": 18, "magnetic_order": "antiferromagnetic"}, "notes_on_the_results": {"notes": ["It isn't an altermagnet, since a translation takes one spin's atoms to the other's, which makes the two spins' bands the same at every k-point. Of the orders that were searched, the best altermagnet lies 120 meV per Mn higher. That compares the best order of each sort on the structure and k-points of the search's rougher runs, and so leaves out what each gains by relaxing.", "The remaining notes are on the crystal's structure and ground state.", "In its magnetic order, a distortion shifts atoms by up to 0.04 Å, which is averaged out in the structure that is given."]}}